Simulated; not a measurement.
{"subject": "Diffusion of the Si interstitial along the coincidence interface of Si-terminated NiSi2(111) with O-terminated α-quartz SiO2(0001)", "series": ["Interstitials diffusing along the coincidence interface of Si-terminated NiSi2(111) with O-terminated α-quartz SiO2(0001), in which the moving element changes", "Diffusion of the Si interstitial along interfaces of NiSi2 (fluorite), in which the liner or cap changes"], "method": "Plane-wave PAW r²SCAN, at a cutoff of 540 eV, with no spin–orbit coupling, zero-point energy, tunnelling or entropy. The periodic cell has 179 sites and one defect, 10.1 Å from its images. Its size is fixed, as are the atoms at its second interface, 16.6 Å away through the NiSi2 and 10.9 Å on the other side. The perfect crystal's cell has 96 sites, and meshes that are about as dense. A learned potential proposed the defect's forms and the hops between them, some of several atoms at once, from 4.5 Å into the NiSi2, where heights are negative, to 1.0 Å beyond the interface. Any Si site of the SiO2 in that zone counted as the wire's do. An optimiser of ours then relaxed on r²SCAN's forces the forms that might be lowest, and the forms and saddles of the lowest routes, aiming at 0.03 eV/Å, on 4 k-points and with a Gaussian smearing of 0.25 eV. Those runs had no spin. Hops in which atoms pass from site to site in a ring round the cell, or that take an antisite about half its width from the rest of the defect, were left out. Each relaxed hop was traced from end to end, in steps that move no atom by more than about 1 Å, so a short one may have no points but its ends and its top. No frequencies were calculated. Each energy is a single point on 24 k-points, with a search for lower electronic states, extrapolated from a smearing of 0.15 eV. There the program solves a few k-points and interpolates to the rest, and the search's trials take a coarser mesh. The other methods are such single points on r²SCAN's deciding structures, on 24 k-points, scaled to their own volume of NiSi2: PBEsol (510 eV, lengths × 1.0007) and RPBE (510 eV, lengths × 1.0174). Lengths, charges and moments are r²SCAN's. A route is a chain of hops that carries the defect on without end, at least partly along the named direction, and its migration barrier is its highest point over that defect's lowest form. Forms with Si on the other element's site, beside an extra atom of that, were sought too, and a barrier counts from one if it's lowest. Hops to them weren't sought systematically, though any that turned up count, and that atom wasn't followed away. The clean interface has the crystal's composition, and a strongly bound defect may mean that a real one doesn't. Each migration barrier counts from the lowest state in its own cell, so where the interface binds the mover it can have a higher one than the crystal and still carry more.", "known_errors": "In random cases without a gap, a second search, twice as hard and on another potential, changed the easiest direction's value by 0.03 eV on average (2% of the mean value), and by over 0.1 eV in 4 of 32, and the other direction's by 0.02 eV on average (1% of the mean value), and by over 0.1 eV in 3 of 32. In tests, mostly of metals' grain boundaries, a new search in a cell of about twice the area changed the easiest direction's value by 0.15 eV on average (8% of the mean value), and by over 0.1 eV in 7 of 12, and the other direction's by 0.13 eV on average (6% of the mean value), and by over 0.1 eV in 3 of 11. One ordered boundary or interface at 0 K isn't a real one, which is more disordered and has many routes. ", "lab_check": "This sort missed its lab check, of activation energies along wires' interfaces. Differences between liners or caps were off by 0.39 eV, or 128% of their measured size. Real liners and caps are often amorphous, and ours are crystals.", "clean_interface": {"method": "r²SCAN", "surface_cells_of_wire_and_partner": [7, 4], "angle_between_their_shortest_lattice_vectors_deg": 19.1, "wire_strain_percent": 0, "partner_principal_strains_percent": [2.4, 2.4], "wire_thickness_A": 16.6, "partner_thickness_A": 10.9, "wire_atoms_in_a_full_layer": 21, "wire_atoms_added_at_the_interface": 6, "wires_outer_layers": [{"atoms": 27, "spacing_from_the_partners_first_layer_A": 3.17}], "pairs_across_the_interface": {"Ni-O": {"shortest_A": 3.16}, "Ni-Si": {"shortest_A": 3.82}, "Si-O": {"shortest_A": 1.61, "within_2.12_A": {"pairs_per_nm2": 9.1, "mean_A": 1.64}}, "Si-Si": {"shortest_A": 3.04}}, "a_layer_of_the_wire": "It has 3 planes, over which its values are means. The outermost plane is 1.77 Å from the partner's first layer.", "work_of_separation_J_m2": 5.64, "parted_face": "The faces keep the interface's own arrangement or number of atoms, so they aren't both perfect.", "work_of_adhesion_against_a_perfect_face_J_m2": 4.92, "work_of_parting_one_layer_within_the_wire_J_m2": 2.64, "bonds_that_the_partners_bare_face_formed_A": {"O-O": [1.61, 1.61, 1.61, 1.62]}, "partner": "Every layer of it has distorted, by 0.22 to 0.83 Å.", "found_by": "learned potentials' searches over translations and the number of the wire's formula units, with the lowest forms relaxed in r²SCAN. The orientation and termination were chosen, and the interface was kept sharp.", "antisites": "The clean interface already has Ni on a site of the crystal's Si (4.9 Å from the plane). Sites here are named by their atoms in the clean cell. So a guest or vacancy in such an atom's place is really on the other sublattice, and its binding includes that antisite's removal, while the other element in its place restores the crystal's order."}, "doubts": ["Some of these results are doubtful; see the notes after them."], "in_the_perfect_crystal": [{"defect": "the Si interstitial", "searched": {"PET-MAD": {"starts": 88, "forms": 2, "paths": 111}, "r²SCAN": {"forms": 4, "paths": 1, "further_tops_looked_at": 5}}, "forms": [{"form": "A", "antisites": ["Si on Ni"], "atoms_between_sites": ["Ni"], "Si_atom_farthest_off_a_site": {"neighbours_A": {"Si": [2.44, 2.44, 2.44, 2.44, 2.44, 2.44, 2.44, 2.44]}, "next_atom_beyond_those_A": 3.85, "Voronoi_volume_A3": 12.6, "from_the_nearest_Si_site_A": 2.33, "Bader_charge_e": 0.23}, "host_atoms_well_off_their_sites": 2, "over_the_lowest_form_eV": {"r²SCAN": 0.0}}, {"form": "B", "antisites": ["Si on Ni"], "atoms_between_sites": ["Ni"], "Si_atom_farthest_off_a_site": {"neighbours_A": {"Si": [2.41, 2.41, 2.41, 2.41, 2.44, 2.44, 2.45, 2.45]}, "next_atom_beyond_those_A": 3.2, "Voronoi_volume_A3": 12.3, "from_the_nearest_Si_site_A": 2.24, "Bader_charge_e": 0.25}, "host_atoms_well_off_their_sites": 2, "over_the_lowest_form_eV": {"r²SCAN": 0.02}}, {"form": "C", "antisites": ["Si on Ni"], "atoms_between_sites": ["Ni"], "Si_atom_farthest_off_a_site": {"neighbours_A": {"Ni": [2.08], "Si": [2.34, 2.34, 2.34, 2.34]}, "next_atom_beyond_those_A": 2.89, "Voronoi_volume_A3": 13.5, "from_the_nearest_Si_site_A": 2.09, "Bader_charge_e": 0.89}, "host_atoms_well_off_their_sites": 2, "over_the_lowest_form_eV": {"r²SCAN": 0.29}}, {"form": "D", "atoms_between_sites": ["Si"], "Si_atom_farthest_off_a_site": {"neighbours_A": {"Si": [2.24, 2.41, 2.42, 2.42, 2.58, 2.58, 2.59, 2.7], "Ni": [2.46, 2.46, 2.46]}, "next_atom_beyond_those_A": 3.11, "Voronoi_volume_A3": 11.0, "from_the_nearest_Si_site_A": 1.86, "Bader_charge_e": 0.27}, "host_atoms_well_off_their_sites": 1, "over_the_lowest_form_eV": {"r²SCAN": 0.61}}], "main_hops": [{"hop": 1, "between_forms": ["D", "D"], "atoms_that_move_A": [["Si", 2.73], ["Si", 2.58]], "Si_at_the_top": {"neighbours_A": {"Si": [2.21, 2.32, 2.32, 2.48], "Ni": [2.27, 2.43, 2.43]}, "next_atom_beyond_those_A": 2.85, "Voronoi_volume_A3": 12.5}, "top_over_its_two_ends_eV": {"r²SCAN": [0.53, 0.53]}, "top_over_the_lowest_form_eV": {"r²SCAN": 1.13}}], "lowest_route_in_any_direction": {"hops_in_a_repeat": 1, "repeat_A": 3.8, "highest_hop": 1, "migration_barrier_eV": {"r²SCAN": 1.13, "PBEsol": 0.95, "RPBE": 0.88}}}], "at_the_interface": [{"defect": "the Si interstitial", "searched": {"PET-MAD": {"starts": 364, "forms": 112, "paths": 576}, "r²SCAN": {"forms": 18, "paths": 14, "further_tops_looked_at": 70}}, "forms": [{"form": "A", "atoms_between_sites": ["Si", "Si", "Si"], "Si_atom_farthest_off_a_site": {"height_A": -0.59, "neighbours_A": {"O": [1.65]}, "next_atom_beyond_those_A": 2.3, "Voronoi_volume_A3": 14.3, "from_the_nearest_Si_site_A": 2.26, "Bader_charge_e": 0.89}, "host_atoms_well_off_their_sites": 3, "over_the_lowest_form_eV": {"r²SCAN": 0.0}}, {"form": "B", "atoms_between_sites": ["Si"], "Si_atom_farthest_off_a_site": {"height_A": -0.78, "neighbours_A": {"Ni": [2.28], "Si": [2.36, 2.37, 2.59, 2.67]}, "next_atom_beyond_those_A": 3.05, "Voronoi_volume_A3": 18.6, "from_the_nearest_Si_site_A": 2.39, "Bader_charge_e": 0.06}, "host_atoms_well_off_their_sites": 1, "over_the_lowest_form_eV": {"r²SCAN": 0.29}}, {"form": "C", "atoms_between_sites": ["Si"], "Si_atom_farthest_off_a_site": {"height_A": -1.09, "neighbours_A": {"Si": [2.22, 2.5, 2.54, 2.7, 2.7], "Ni": [2.58, 2.73]}, "next_atom_beyond_those_A": 3.02, "Voronoi_volume_A3": 18.1, "from_the_nearest_Si_site_A": 1.99}, "host_atoms_well_off_their_sites": 1, "over_the_lowest_form_eV": {"r²SCAN": 0.49}}, {"form": "D", "atoms_between_sites": ["Si", "Si"], "Si_atom_farthest_off_a_site": {"height_A": -0.63, "neighbours_A": {"O": [1.65]}, "next_atom_beyond_those_A": 2.29, "Voronoi_volume_A3": 16.1, "from_the_nearest_Si_site_A": 2.25, "Bader_charge_e": 0.83}, "host_atoms_well_off_their_sites": 2, "over_the_lowest_form_eV": {"r²SCAN": 0.5}}, {"form": "E", "atoms_between_sites": ["Si"], "Si_atom_farthest_off_a_site": {"height_A": -0.94, "neighbours_A": {"Si": [2.23, 2.68, 2.81, 2.86], "Ni": [2.46, 2.48]}, "next_atom_beyond_those_A": 3.03, "Voronoi_volume_A3": 18.8, "from_the_nearest_Si_site_A": 1.97, "Bader_charge_e": 0.37}, "host_atoms_well_off_their_sites": 1, "over_the_lowest_form_eV": {"r²SCAN": 0.58}}, {"form": "F", "atoms_between_sites": ["Si", "Si"], "Si_atom_farthest_off_a_site": {"height_A": -0.68, "neighbours_A": {"O": [1.62]}, "next_atom_beyond_those_A": 2.24, "Voronoi_volume_A3": 13.4, "from_the_nearest_Si_site_A": 1.4, "Bader_charge_e": 1.01}, "host_atoms_well_off_their_sites": 2, "over_the_lowest_form_eV": {"r²SCAN": 0.89}}, {"form": "G", "atoms_between_sites": ["Si", "Si"], "Si_atom_farthest_off_a_site": {"height_A": -0.68, "neighbours_A": {"O": [1.62]}, "next_atom_beyond_those_A": 2.24, "Voronoi_volume_A3": 13.4, "from_the_nearest_Si_site_A": 1.39, "Bader_charge_e": 1.01}, "host_atoms_well_off_their_sites": 2, "over_the_lowest_form_eV": {"r²SCAN": 0.89}}, {"form": "H", "atoms_between_sites": ["O", "O", "O", "Si"], "Si_atom_farthest_off_a_site": {"height_A": -0.68, "neighbours_A": {"O": [1.63]}, "next_atom_beyond_those_A": 2.26, "Voronoi_volume_A3": 14.1, "from_the_nearest_Si_site_A": 2.17}, "host_atoms_well_off_their_sites": 3, "over_the_lowest_form_eV": {"r²SCAN": 1.12}}, {"form": "I", "atoms_between_sites": ["Si", "Si", "Si"], "Si_atom_farthest_off_a_site": {"height_A": -0.12, "neighbours_A": {"O": [1.65, 1.66]}, "next_atom_beyond_those_A": 2.26, "Voronoi_volume_A3": 11.9, "from_the_nearest_Si_site_A": 1.78, "Bader_charge_e": 1.89}, "host_atoms_well_off_their_sites": 3, "over_the_lowest_form_eV": {"r²SCAN": 1.16}}, {"form": "J", "atoms_between_sites": ["Si", "Si", "Si"], "Si_atom_farthest_off_a_site": {"height_A": -0.59, "neighbours_A": {"O": [1.65]}, "next_atom_beyond_those_A": 2.41, "Voronoi_volume_A3": 15.6, "from_the_nearest_Si_site_A": 1.86, "Bader_charge_e": 0.95}, "host_atoms_well_off_their_sites": 3, "over_the_lowest_form_eV": {"r²SCAN": 1.43}}, {"form": "K", "atoms_between_sites": ["Si", "Si"], "Si_atom_farthest_off_a_site": {"height_A": -0.2, "neighbours_A": {"O": [1.65, 1.87]}, "next_atom_beyond_those_A": 2.24, "Voronoi_volume_A3": 12.0, "from_the_nearest_Si_site_A": 1.54, "Bader_charge_e": 1.55}, "host_atoms_well_off_their_sites": 2, "over_the_lowest_form_eV": {"r²SCAN": 1.66}}], "main_hops": [{"hop": 1, "between_forms": ["J", "I"], "atoms_that_move_A": [["Si", 1.02]], "Si_at_the_top": {"height_A": -0.59, "neighbours_A": {"O": [1.65]}, "next_atom_beyond_those_A": 2.41, "Voronoi_volume_A3": 15.6, "Bader_charge_e": 0.95}, "top": "Its higher end, as no barrier was found between the two.", "top_over_its_two_ends_eV": {"r²SCAN": [0.0, 0.27]}, "top_over_the_lowest_form_eV": {"r²SCAN": 1.43}}, {"hop": 2, "between_forms": ["J", "G"], "atoms_that_move_A": [["Si", 2.04], ["Si", 1.79]], "Si_at_the_top": {"height_A": -0.06, "neighbours_A": {"O": [1.66, 1.73]}, "next_atom_beyond_those_A": 2.38, "Voronoi_volume_A3": 12.2, "Bader_charge_e": 1.58}, "top_over_its_two_ends_eV": {"r²SCAN": [0.2, 0.74]}, "top_over_the_lowest_form_eV": {"r²SCAN": 1.63}}, {"hop": 3, "between_forms": ["I", "K"], "atoms_that_move_A": [["Si", 1.13]], "Si_at_the_top": {"height_A": -0.08, "neighbours_A": {"O": [1.62, 1.85]}, "next_atom_beyond_those_A": 2.36, "Voronoi_volume_A3": 13.1, "Bader_charge_e": 1.29}, "top": "Its higher end, as no barrier was found between the two.", "top_over_its_two_ends_eV": {"r²SCAN": [0.5, 0.0]}, "top_over_the_lowest_form_eV": {"r²SCAN": 1.66}}, {"hop": 4, "between_forms": ["C", "K"], "atoms_that_move_A": [["Si", 2.03], ["Si", 1.74]], "Si_at_the_top": {"height_A": -0.71, "neighbours_A": {"O": [1.63]}, "next_atom_beyond_those_A": 2.33, "Voronoi_volume_A3": 16.2, "Bader_charge_e": 0.82}, "top_over_its_two_ends_eV": {"r²SCAN": [1.3, 0.13]}, "top_over_the_lowest_form_eV": {"r²SCAN": 1.79}}], "lowest_route_along_[-101]": {"hops_in_a_repeat": 9, "repeat_A": {"[-101]": 9.52, "[1-21]": 3.3}, "highest_hop": 4, "migration_barrier_eV": {"r²SCAN": 1.79, "PBEsol": 1.51, "RPBE": 1.65}}, "lowest_route_along_[1-21]": {"hops_in_a_repeat": 9, "repeat_A": {"[-101]": 9.52, "[1-21]": 3.3}, "highest_hop": 4, "migration_barrier_eV": {"r²SCAN": 1.79, "PBEsol": 1.51, "RPBE": 1.65}}}], "result": {"in the perfect crystal": {"migration_barrier_eV": {"r²SCAN": 1.13, "PBEsol": 0.95, "RPBE": 0.88}}, "along [-101]": {"migration_barrier_eV": {"r²SCAN": 1.79, "PBEsol": 1.51, "RPBE": 1.65}}, "along [1-21]": {"migration_barrier_eV": {"r²SCAN": 1.79, "PBEsol": 1.51, "RPBE": 1.65}}, "segregation_energy_eV_negative_if_bound": {"r²SCAN": -3.59, "PBEsol": -3.18, "RPBE": -2.84}, "easiest_top_over_the_lowest_state_in_the_perfect_crystal_eV": {"r²SCAN": -1.79, "PBEsol": -1.66, "RPBE": -1.19}, "easiest_direction_less_the_perfect_crystal_eV": {"r²SCAN": 0.66, "PBEsol": 0.57, "RPBE": 0.77}, "agreement": "The methods agree on the sign. In r²SCAN, PBEsol and RPBE the migration barrier is higher along the interface. They span 0.20 eV, or 26% of the largest.", "with_the_segregation_energy_counted": {"about": "That difference plus the segregation energy is the change in the activation energy of the flux that this defect carries, while it's dilute and in equilibrium with the perfect crystal. A strongly bound one soon fills its sites, and then gains less. Another defect may carry more.", "easiest_direction_less_the_perfect_crystal_eV": {"r²SCAN": -2.93, "PBEsol": -2.61, "RPBE": -2.07}, "agreement": "The methods agree on the sign. In r²SCAN, PBEsol and RPBE that flux has a lower activation energy along the interface. They span 0.86 eV, or 29% of the largest."}, "log10_rates": {"about": "The common logarithm of (kT/h) exp(−E/kT), per second, with that migration barrier as E. The prefactor is assumed, and entropies and correlation are left out, so it may be off by a few powers of ten. It's for a defect that is already there.", "at_100_C": {"easiest direction": {"r²SCAN": -11.3, "PBEsol": -7.5, "RPBE": -9.4, "spread": 3.8}, "perfect crystal": {"r²SCAN": -2.4, "PBEsol": 0.1, "RPBE": 1.0, "spread": 3.4}}, "at_400_C": {"easiest direction": {"r²SCAN": -0.3, "PBEsol": 1.8, "RPBE": 0.8, "spread": 2.1}, "perfect crystal": {"r²SCAN": 4.7, "PBEsol": 6.0, "RPBE": 6.6, "spread": 1.9}}}}, "structures": {"of": "the Si interstitial, at the interface, relaxed in r²SCAN", "cell_A": [[9.52, 3.2978, 0.0], [-7.616, 6.5957, 0.0], [-0.1953, -0.3357, 27.5296]], "interface_at_z_A": 13.76, "symbols": "Ni Ni Ni Ni Ni Ni Ni O O O O O O O O Si Si Si Si Si Si Si Si Si Si Si Si Si Si Si Si Si Si Ni Ni Ni Ni Ni Ni Ni Ni Ni Ni Ni Ni Ni Ni Ni Ni Ni Ni Ni Ni Ni Ni Ni Ni Ni Ni Ni Ni O O O O O O O O O O O O O O O O O O O O O O O O O O O O O O O O O O O O O O O O Ni Ni Si Si Si Si Si Si Si Si Si Si Si Si Si Si Si Si Si Si Si Si Si Si Si Si Si Si Si Si Si Si Si Si Si Si Si Si Si Si Si Si Si Si Si Si Si Si Si Si Si Si Si Si Si Si Si Si Si Si Si Si Si Si Si Si Si Si Si Si Si Si Si Si Si Si Si Si Si", "lowest_form_A": [[-1.74, 1.22, 26.25], [-3.65, 4.5, 26.31], [2.08, 1.29, 26.14], [0.28, 4.61, 26.12], [-1.82, 7.69, 25.91], [4.02, 4.52, 26.15], [2.06, 7.89, 26.2], [3.27, 1.29, 23.21], [-1.68, 4.64, 23.58], [7.64, 2.52, 23.68], [2.84, 5.8, 23.77], [3.87, 3.5, 24.17], [0.03, 6.48, 23.38], [-0.31, 2.35, 23.74], [-5.04, 5.41, 23.82], [0.15, 2.38, 25.32], [-0.93, 5.78, 24.53], [3.78, 1.88, 24.68], [2.15, 5.79, 25.29], [0.15, 8.96, 25.32], [5.96, 5.67, 25.54], [-5.51, 5.62, 25.4], [-1.65, 3.48, 26.82], [-3.66, 6.7, 26.82], [2.12, 3.44, 26.84], [0.16, 6.78, 26.8], [5.87, 3.31, 26.74], [3.95, 6.72, 26.77], [0.19, 0.18, 26.76], [-4.75, 6.44, 22.61], [-1.24, 3.28, 22.79], [-0.02, 7.9, 22.6], [3.39, 4.51, 22.95], [0.41, 0.49, 1.7], [-1.45, 3.78, 1.72], [-3.4, 7.09, 1.71], [2.32, 3.78, 1.74], [0.39, 7.09, 1.68], [6.12, 3.73, 1.64], [4.24, 7.04, 1.64], [-5.29, 5.95, 4.74], [0.43, 2.67, 4.8], [-1.47, 6.0, 4.77], [4.24, 2.66, 4.78], [2.33, 5.99, 4.75], [0.41, 9.29, 4.75], [6.15, 5.97, 4.74], [-3.26, 4.94, 7.78], [2.33, 1.5, 7.83], [0.48, 4.9, 7.81], [-1.45, 8.2, 7.91], [4.25, 4.76, 7.74], [2.24, 8.24, 7.81], [-1.5, 1.59, 7.87], [-1.45, 3.74, 10.81], [-3.32, 7.03, 10.89], [2.29, 3.8, 10.78], [0.5, 7.13, 10.92], [6.1, 3.85, 11.01], [4.29, 7.14, 11.35], [0.5, 0.46, 10.95], [4.39, 1.48, 14.57], [0.6, 5.08, 14.53], [0.38, 0.22, 14.45], [5.15, 6.6, 14.72], [2.49, 3.23, 14.8], [-1.78, 5.91, 15.04], [6.39, 4.21, 14.69], [2.81, 7.55, 14.41], [-3.85, 6.4, 16.43], [0.27, 3.1, 16.27], [0.77, 8.4, 15.89], [4.87, 4.8, 16.67], [2.18, 4.94, 16.68], [-1.7, 7.96, 16.68], [-2.38, 2.9, 16.33], [-6.37, 5.71, 16.67], [2.4, 0.64, 18.48], [-1.02, 4.64, 17.91], [7.41, 2.98, 18.07], [3.62, 5.66, 18.77], [3.44, 3.09, 18.07], [0.26, 6.96, 18.09], [-1.04, 2.06, 18.39], [-4.54, 4.62, 18.18], [4.21, 1.65, 20.11], [0.8, 5.1, 19.84], [-0.46, 0.2, 20.08], [-4.21, 3.42, 20.47], [1.69, 2.62, 19.96], [-1.63, 6.26, 19.8], [6.6, 4.45, 20.1], [3.03, 7.97, 19.85], [-3.47, 6.11, 21.65], [-0.38, 3.52, 21.44], [1.28, 8.04, 21.68], [4.65, 4.69, 21.97], [2.14, 4.07, 22.03], [-1.42, 7.96, 21.77], [-2.58, 2.52, 22.35], [-6.12, 6.47, 21.74], [4.13, 4.88, 12.24], [4.26, 7.08, 8.76], [2.31, 1.6, 0.86], [0.44, 4.89, 0.85], [-1.53, 8.13, 0.72], [4.21, 4.82, 0.84], [2.31, 8.18, 0.9], [-1.5, 1.59, 0.93], [-3.35, 4.9, 0.96], [0.43, 2.67, 2.46], [-1.49, 6.0, 2.43], [4.22, 2.67, 2.44], [2.31, 5.99, 2.41], [0.41, 9.28, 2.41], [6.14, 5.95, 2.4], [-5.3, 5.96, 2.4], [-3.39, 7.07, 4.0], [2.33, 3.77, 4.02], [0.43, 7.09, 3.98], [6.12, 3.77, 3.96], [4.24, 7.06, 3.96], [0.41, 0.48, 4.01], [-1.46, 3.79, 4.02], [2.34, 1.53, 5.54], [0.45, 4.9, 5.53], [-1.47, 8.18, 5.56], [4.24, 4.88, 5.49], [2.32, 8.18, 5.53], [-1.5, 1.59, 5.56], [-3.38, 4.87, 5.51], [-1.41, 6.02, 7.1], [4.24, 2.61, 7.09], [2.44, 6.04, 7.16], [0.4, 9.3, 7.09], [6.06, 6.04, 7.16], [-5.27, 5.84, 7.16], [0.44, 2.67, 7.12], [-3.35, 7.07, 8.62], [2.35, 3.74, 8.54], [0.46, 7.08, 8.65], [6.12, 3.79, 8.68], [4.13, 2.64, 11.7], [0.42, 0.46, 8.64], [-1.44, 3.8, 8.56], [0.41, 4.93, 10.15], [-1.44, 8.22, 10.3], [4.18, 5.1, 9.99], [2.54, 8.1, 10.16], [-1.44, 1.52, 10.18], [-3.46, 4.81, 10.1], [2.4, 1.57, 10.15], [-1.39, 5.97, 11.68], [3.15, 2.15, 13.77], [2.2, 5.91, 11.73], [8.11, 2.67, 11.74], [6.21, 6.04, 11.66], [3.99, 6.78, 13.57], [0.5, 2.66, 11.68], [1.36, 4.09, 15.57], [-2.63, 7.1, 15.69], [5.89, 5.46, 15.62], [2.26, 8.75, 15.35], [-5.0, 6.0, 17.46], [-1.05, 3.17, 17.23], [-0.19, 8.23, 17.19], [3.52, 4.62, 17.55], [2.94, 2.0, 19.16], [-0.38, 5.73, 18.93], [7.87, 4.07, 19.17], [4.23, 7.05, 19.32], [1.08, 3.84, 20.84], [-2.48, 7.14, 20.86], [5.89, 5.4, 21.21], [2.3, 8.98, 20.86], [-0.91, 5.19, 13.89], [-5.14, 5.96, 11.82], [-1.38, 3.05, 13.08], [7.06, 4.22, 13.19], [10.8, 4.07, 13.18]], "top_of_the_easiest_route_A": [[-1.74, 1.22, 26.25], [-3.65, 4.5, 26.31], [2.08, 1.29, 26.14], [0.28, 4.61, 26.12], [-1.82, 7.69, 25.91], [4.02, 4.52, 26.15], [2.06, 7.89, 26.2], [3.27, 1.29, 23.21], [-1.68, 4.64, 23.58], [7.64, 2.52, 23.68], [2.84, 5.8, 23.77], [3.87, 3.5, 24.17], [0.03, 6.48, 23.38], [-0.31, 2.35, 23.74], [-5.04, 5.41, 23.82], [0.15, 2.38, 25.32], [-0.93, 5.78, 24.53], [3.78, 1.88, 24.68], [2.15, 5.79, 25.29], [0.15, 8.96, 25.32], [5.96, 5.67, 25.54], [-5.51, 5.62, 25.4], [-1.65, 3.48, 26.82], [-3.66, 6.7, 26.82], [2.12, 3.44, 26.84], [0.16, 6.78, 26.8], [5.87, 3.31, 26.74], [3.95, 6.72, 26.77], [0.19, 0.18, 26.76], [-4.75, 6.44, 22.61], [-1.24, 3.28, 22.79], [-0.02, 7.9, 22.6], [3.39, 4.51, 22.95], [0.41, 0.49, 1.7], [-1.45, 3.78, 1.71], [-3.4, 7.09, 1.71], [2.32, 3.78, 1.72], [0.38, 7.08, 1.67], [6.12, 3.73, 1.63], [4.23, 7.04, 1.63], [-5.29, 5.95, 4.75], [0.43, 2.68, 4.79], [-1.46, 5.98, 4.78], [4.24, 2.67, 4.76], [2.32, 5.99, 4.73], [0.41, 9.28, 4.73], [6.13, 5.97, 4.72], [-3.26, 4.91, 7.8], [2.33, 1.53, 7.8], [0.5, 4.88, 7.85], [-1.45, 8.18, 7.84], [4.23, 4.78, 7.74], [2.25, 8.22, 7.78], [-1.51, 1.6, 7.8], [-1.4, 3.71, 10.81], [-3.3, 6.98, 10.82], [2.41, 3.8, 10.89], [0.5, 7.14, 10.9], [6.05, 3.86, 10.84], [4.29, 7.17, 11.44], [0.47, 0.46, 10.8], [4.78, 2.17, 14.99], [0.4, 5.18, 14.7], [-0.34, 0.17, 14.69], [5.18, 6.67, 14.81], [2.07, 3.12, 14.59], [-1.96, 6.22, 14.77], [6.48, 4.15, 14.62], [2.81, 7.65, 14.43], [-4.03, 6.67, 16.17], [0.27, 3.08, 16.41], [0.72, 8.04, 16.05], [4.92, 4.7, 16.58], [2.26, 4.86, 16.53], [-1.72, 7.65, 17.0], [-2.33, 2.85, 16.33], [-6.47, 5.83, 16.62], [2.41, 0.71, 18.38], [-1.05, 4.63, 17.96], [7.42, 2.92, 18.08], [3.66, 5.8, 18.55], [3.48, 3.16, 18.15], [0.33, 6.92, 18.37], [-1.11, 2.04, 18.47], [-4.53, 4.77, 18.03], [4.3, 1.54, 20.02], [0.89, 4.93, 19.83], [-0.45, 0.15, 20.07], [-4.12, 3.4, 20.28], [1.77, 2.5, 20.07], [-1.56, 6.09, 20.0], [6.58, 4.36, 20.14], [3.11, 7.99, 19.85], [-3.48, 6.09, 21.67], [-0.36, 3.46, 21.44], [1.28, 8.01, 21.67], [4.6, 4.78, 21.92], [2.13, 4.01, 22.1], [-1.43, 7.96, 21.79], [-2.6, 2.56, 22.31], [-6.12, 6.46, 21.75], [4.11, 4.87, 12.47], [4.24, 7.08, 8.83], [2.31, 1.59, 0.86], [0.44, 4.88, 0.84], [-1.54, 8.13, 0.72], [4.21, 4.82, 0.84], [2.3, 8.18, 0.89], [-1.49, 1.58, 0.92], [-3.36, 4.9, 0.96], [0.43, 2.67, 2.45], [-1.49, 5.98, 2.43], [4.22, 2.67, 2.43], [2.3, 5.98, 2.4], [0.41, 9.27, 2.4], [6.14, 5.95, 2.39], [-5.3, 5.96, 2.4], [-3.38, 7.07, 4.0], [2.33, 3.77, 4.01], [0.42, 7.08, 3.97], [6.12, 3.77, 3.95], [4.23, 7.06, 3.96], [0.42, 0.48, 4.0], [-1.47, 3.78, 4.01], [2.33, 1.54, 5.52], [0.46, 4.89, 5.55], [-1.47, 8.18, 5.52], [4.23, 4.88, 5.48], [2.32, 8.17, 5.51], [-1.51, 1.59, 5.52], [-3.38, 4.86, 5.52], [-1.41, 5.99, 7.1], [4.24, 2.63, 7.08], [2.43, 6.04, 7.15], [0.41, 9.3, 7.06], [6.05, 6.03, 7.14], [-5.27, 5.84, 7.17], [0.43, 2.67, 7.1], [-3.36, 7.06, 8.57], [2.38, 3.74, 8.61], [0.45, 7.09, 8.63], [6.12, 3.78, 8.58], [4.33, 2.44, 11.79], [0.41, 0.47, 8.56], [-1.43, 3.78, 8.57], [0.47, 4.89, 10.19], [-1.43, 8.2, 10.2], [4.24, 5.1, 10.04], [2.52, 8.12, 10.15], [-1.48, 1.5, 10.12], [-3.46, 4.75, 10.17], [2.4, 1.54, 10.11], [-1.38, 5.95, 11.62], [2.31, 2.62, 13.06], [2.25, 5.99, 11.7], [8.02, 2.76, 11.68], [6.22, 5.98, 11.73], [4.0, 6.8, 13.65], [0.48, 2.6, 11.62], [1.23, 4.08, 15.57], [-2.64, 7.34, 15.72], [5.93, 5.48, 15.61], [2.07, 8.7, 15.42], [-5.04, 6.14, 17.3], [-1.06, 3.15, 17.32], [-0.2, 8.06, 17.38], [3.56, 4.62, 17.47], [3.0, 1.99, 19.16], [-0.35, 5.62, 19.05], [7.85, 4.01, 19.2], [4.3, 7.14, 19.19], [1.12, 3.72, 20.88], [-2.45, 7.08, 20.89], [5.88, 5.42, 21.16], [2.32, 8.95, 20.86], [-1.02, 5.28, 13.87], [8.05, 4.05, 13.67], [-5.24, 6.11, 11.74], [-1.41, 3.06, 13.12], [5.0, 3.3, 13.82]]}, "notes_on_the_results": {"doubts": ["For the Si interstitial, at the interface: in this narrow cell it can travel through its periodic image, by a closed row of displaced atoms or by leaving a part of itself behind, which is no lone defect's route. Such forms, and the hops whose proposed paths do so, were set aside, though one such form lies 0.25 eV lower in r²SCAN, at the relaxations' settings. ", "For the Si interstitial, in the perfect crystal: its lowest form has an atom on another element's site, and might come apart."]}, "run_times": ["search for forms and paths on the learned potential PET-MAD, 3 runs (180 atoms): 92 to 17,920 s each on 16 vCPUs (AMD EPYC, Intel Xeon).", "r²SCAN relaxations of forms, paths and saddles in the DFT code, 87 runs (97 to 180 atoms): 66 to 11,747 s each on 8 vCPUs (AMD EPYC, AMD EPYC 9755, Intel Xeon, Intel Xeon 6975P-C).", "search for forms and paths on the learned potential PET-MAD, 33 runs (97 to 180 atoms): 3 to 6,120 s each on 8 vCPUs (AMD EPYC, Intel Xeon).", "r²SCAN relaxations of forms, paths and saddles in the DFT code, 20 runs (180 atoms): 13 to 120 s each on one H100.", "force constants on the learned potential PET-MAD, from which DFT's optimiser starts, 12 runs (180 atoms): 75 to 123 s each on 8 vCPUs (AMD EPYC 9755).", "r²SCAN single point, with a search for lower electronic states, in the DFT code, 14 runs (180 atoms): 43 to 58 s each on one H100.", "PBEsol stresses of the perfect crystal, for its lattice, in the DFT code (3 atoms): 6 s on 16 vCPUs (AMD EPYC).", "PBEsol single point, with a search for lower electronic states, in the DFT code, 2 runs (180 atoms): 23 to 25 s each on one H100.", "RPBE stresses of the perfect crystal, for its lattice, in the DFT code (3 atoms): 6 s on 16 vCPUs (AMD EPYC).", "RPBE single point, with a search for lower electronic states, in the DFT code, 2 runs (180 atoms): 28 to 36 s each on one H100.", "r²SCAN single point, with a search for lower electronic states, in the DFT code (179 atoms): 611 s on 16 vCPUs (AMD EPYC).", "PBEsol single point, with a search for lower electronic states, in the DFT code (179 atoms): 1,448 s on 16 vCPUs (Intel Xeon).", "RPBE single point, with a search for lower electronic states, in the DFT code (179 atoms): 402 s on 16 vCPUs (Intel Xeon).", "r²SCAN single point, with a search for lower electronic states, in the DFT code, 6 runs (96 to 97 atoms): 497 to 680 s each on 8 vCPUs (AMD EPYC).", "PBEsol single point, with a search for lower electronic states, in the DFT code, 4 runs (96 to 97 atoms): 257 to 330 s each on 8 vCPUs (AMD EPYC).", "RPBE single point, with a search for lower electronic states, in the DFT code, 4 runs (96 to 97 atoms): 265 to 414 s each on 8 vCPUs (AMD EPYC)."]}